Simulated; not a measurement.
{"material": "P6/mmm Li₃N(10-10) on P-3m1 BaMg₂P₂(0001)", "family": "junctions of semiconductors and insulators", "design": {"substrate": "BaMg2P2", "film": "Li3N", "fit": 1}, "method": "One abrupt interface between two stoichiometric slabs in vacuum, at 0 K, with the film strained to the substrate. Indices are on the axes of each space group's standard setting. Each crystal was relaxed beforehand in r²SCAN+rVV10 in VASP. The learned potential PET-MAD ranked its faces and endings, and with D3 chose the arrangement, and but for magnetic metals and some other magnets set the film's thinning and inner displacements and each slab's far face, which DFT holds as they are. r²SCAN+rVV10 in our DFT code (PAW, 480 eV, dipole correction) relaxed up to 6 Å on each side of the interface, and the same atoms of each slab alone, for up to three pairs of endings. The values are those of the pair with the highest work of separation less the cost of its two cuts, which is the potential's less what the bare slabs gain in DFT. Band edges are those of the unstrained bulk crystals in HSE06, plus any spin–orbit shift from r²SCAN in VASP, lined up by the atoms' potentials in each slab's middle, and followed to the interface along any field there.", "check_against_measurements": {"summary": "The valence offsets were compared with published measurements on 103 pairs, whatever face was measured, and the conduction offsets on 40, many of them derived from measured gaps. They were 0.91 and 0.93 eV off (root mean square). Half of the valence offsets were within 0.38 eV, but 19 missed by over 1 eV, and the worst by 3.9 eV. Sorted afterwards, those with a face that is said to be made neutral by a partly filled plane, or with a warning of a field, did no better than predicting no change, and those with a gap of over 6 eV were about 1.2 eV off. The work and the dipole are unchecked. About a fifth of the library was added after this comparison: most of its magnets, ordered alloys and semimetals, every crystal of over 24 atoms, and those with Pr, Nd or a noble gas.", "properties": {"valence offset": {"bar": "missed, with a mean error in a change of 0.92 eV, against a bar of 0.35 and 1.76 for predicting no change", "least_change_taken_as_resolved": "0.95 eV"}, "conduction offset": {"bar": "missed, with a mean error in a change of 0.70 eV, against a bar of 0.35 and 1.42 for predicting no change", "least_change_taken_as_resolved": "0.95 eV"}}}, "warnings": ["Nothing tests how far the two crystals would react in time, or whether this interface could be grown. Other faces, endings or oxygen contents can give very different values."], "caution": "Some of these results are doubtful; see the notes after them.", "substrate": {"formula": "BaMg2P2", "space_group": "P-3m1", "lattice_lengths_A": [4.35, 4.35, 7.578], "face": "(0001)", "cells_in_the_ending": 1, "outer_planes_before_relaxing": "Mg, P at 0.8 Å, Ba at 2.9 Å", "on_the_relaxed_bare_face": "each element's outermost atom lies at a depth of 0.0 Å for Mg, 0.6 Å for P and 2.7 Å for Ba", "hse06_gap_eV": 1.76, "r2scan_rvv10_gap_without_spin_orbit_coupling_eV": 1.44, "spin_orbit_coupling_included": true, "bare_ionisation_energy_eV": 4.38, "bare_electron_affinity_eV": 2.63}, "film": {"formula": "Li3N", "space_group": "P6/mmm", "lattice_lengths_A": [3.611, 3.611, 3.853], "face": "(10-10)", "cells_in_the_ending": 1, "outer_planes_before_relaxing": "Li, LiN at 1.0 Å, Li at 2.1 Å", "on_the_relaxed_bare_face": "each element's outermost atom lies at a depth of 0.0 Å for Li and 1.1 Å for N", "note": "The lattice lengths are the unstrained crystal's, and the bare levels the strained film's.", "hse06_gap_eV": 2.01, "r2scan_rvv10_gap_without_spin_orbit_coupling_eV": 1.44, "spin_orbit_coupling_included": false, "bare_ionisation_energy_eV": 3.22, "bare_electron_affinity_eV": 1.22}, "fit": "6 cells of Li₃N(10-10) on 5 of BaMg₂P₂(0001), with [0001] along [1-100], in 81.9 Å² and 267 atoms; the film is strained by +0.4% and −2.2% in the plane and +0.5% along its normal", "values": {"valence_offset_eV": -0.19, "conduction_offset_eV": 0.06, "work_of_separation_J_per_m2": 1.36, "shortest_distance_across_A": 2.08, "interface_dipole_eV": -1.35, "alignment": "between types I and II, as the two conduction edges are nearly level"}, "standard_errors": {}, "definitions": {"valence_offset_eV": "The film's valence edge less the substrate's.", "conduction_offset_eV": "The film's conduction edge less the substrate's.", "work_of_separation_J_per_m2": "The energy to part the interface into two relaxed slabs, with the film still strained.", "shortest_distance_across_A": "The shortest distance between an atom of the substrate and one of the film.", "interface_dipole_eV": "How far joining raises the film's levels against the substrate's, from where a common vacuum level puts them."}, "search": ["the learned potential PET-MAD, with D3's dispersion, relaxed 32 placings, and has a work of separation of 1.53 J/m² for this one", "BaMg₂P₂ ends, before relaxing and in one cell of its face, in Mg, P at 0.8 Å, Ba at 2.9 Å", "Li₃N ends, before relaxing and in one cell of its face, in Li, LiN at 1.0 Å, Li at 2.1 Å"], "other_endings": [], "bonding": "shortest distance across 2.08 Å (N–Mg, the film's atom first); contacts within 1.17 times their covalent radii and 0.7 Å of both atoms' shortest: N–Mg 8.5 per nm² at 2.08–2.26 Å, Li–Mg 25.6 per nm² at 2.42–2.94 Å, Li–P 13.4 per nm² at 2.43–2.74 Å, Li–Ba 1.2 per nm² at 3.09 Å", "structure": {"cell_A": [[0.0, 7.534, 0.0], [-10.875, -3.767, 0.0], [0.0, 0.0, 60.48]], "symbols": "Mg P Ba P Mg Mg P Ba P Mg Mg P Ba P Mg Mg P Ba P Mg Mg P Ba P Mg Mg P Ba P Mg Mg P Ba P Mg Mg P Ba P Mg Mg P Ba P Mg Mg P Ba P Mg Mg P Ba P Mg Mg P Ba P Mg Mg P Ba P Mg Mg P Ba P Mg Mg P Ba P Mg Li Li N Li Li Li N Li Li Li N Li Li Li N Li Li Li N Li Li Li N Li Li Li N Li Li Li N Li Li Li N Li Li Li N Li Li Li N Li Li Li N Li Li Li N Li Li Li N Li Li Li N Li Li Li N Li Li Li N Li Li Li N Li Li Li N Li Li Li N Li Li Li N Li Li Li N Li Li Li N Li Li Li N Li Li Li N Li Li Li N Li Li Li N Li Li Li N Li Li Li N Li Li Li N Li Li Li N Li Li Li N Li Li Li N Li Li Li N Li Li Li N Li Li Li N Li Li Li N Li Li Li N Li Li Li N Li Li Li N Li Li Li N Li Li Li N Li Li Li N Li Li Li N Li Li Li N Li Li Li N Li Li Li N Li Li Li N Li", "substrate_atoms": 75, "positions_from_the_learned_potential_A": [[-6.53, 1.26, 7.33], [-8.7, 2.51, 7.88], [-8.7, 0.0, 10.06], [-6.52, 1.26, 12.15], [-8.7, 2.51, 12.9], [-6.52, 1.26, 14.76], [-8.7, 2.51, 15.52], [-8.7, 0.0, 17.62], [-6.52, 1.26, 19.72], [-8.7, 2.51, 20.48], [-6.52, 1.26, 22.34], [-8.7, 2.51, 23.1], [-8.66, -0.02, 25.2], [-6.49, 1.3, 27.45], [-8.69, 2.63, 28.26], [-2.18, 1.26, 7.33], [-4.35, 2.51, 7.88], [-4.35, 0.0, 10.06], [-2.17, 1.26, 12.15], [-4.35, 2.51, 12.9], [-2.17, 1.26, 14.76], [-4.35, 2.51, 15.52], [-4.35, 0.0, 17.62], [-2.17, 1.26, 19.72], [-4.35, 2.51, 20.48], [-2.17, 1.26, 22.34], [-4.35, 2.51, 23.1], [-4.37, -0.0, 25.27], [-2.23, 1.36, 27.28], [-4.34, 2.63, 28.02], [-4.36, 5.02, 7.33], [-6.53, -1.26, 7.88], [-6.52, 3.77, 10.06], [-4.35, 5.02, 12.15], [-6.52, -1.26, 12.9], [-4.35, 5.02, 14.76], [-6.52, -1.26, 15.52], [-6.52, 3.77, 17.62], [-4.35, 5.02, 19.72], [-6.52, -1.26, 20.48], [-4.35, 5.02, 22.34], [-6.52, -1.26, 23.1], [-6.58, 3.82, 25.3], [-4.34, 5.09, 27.4], [-6.12, -0.99, 28.84], [-8.71, -2.51, 7.33], [-0.0, 2.51, 7.88], [-10.87, -3.76, 10.06], [-8.7, -2.51, 12.15], [-0.0, 2.51, 12.9], [-8.7, -2.51, 14.76], [-0.0, 2.51, 15.52], [0.0, 0.0, 17.62], [-8.7, -2.51, 19.72], [-0.0, 2.51, 20.48], [-8.7, -2.51, 22.34], [-0.0, 2.51, 23.1], [-0.02, 7.5, 25.2], [-8.88, -2.53, 27.32], [-0.11, 2.53, 28.28], [-0.01, 5.02, 7.33], [-2.18, 6.28, 7.88], [-2.17, 3.77, 10.06], [-0.0, 5.02, 12.15], [-2.17, 6.28, 12.9], [-0.0, 5.02, 14.76], [-2.17, 6.28, 15.52], [-2.17, 3.77, 17.62], [-0.0, 5.02, 19.72], [-2.17, 6.28, 20.48], [-0.0, 5.02, 22.34], [-2.17, 6.28, 23.1], [-2.16, 3.77, 25.09], [-10.67, 1.18, 27.33], [-3.0, -0.54, 28.96], [-0.83, 3.01, 53.15], [-2.65, 1.13, 52.16], [-2.65, 3.01, 52.1], [-4.47, 3.01, 51.06], [-2.66, 3.02, 50.04], [-0.84, 1.13, 48.99], [-0.84, 3.01, 48.99], [-2.65, 3.02, 47.96], [-0.84, 3.02, 46.92], [-2.65, 1.13, 45.87], [-2.65, 3.02, 45.87], [-4.46, 3.02, 44.82], [-2.65, 3.02, 43.77], [-0.84, 1.13, 42.72], [-0.84, 3.02, 42.72], [-2.65, 3.02, 41.68], [-0.84, 3.02, 40.63], [-2.65, 1.13, 39.58], [-2.65, 3.02, 39.58], [-4.46, 3.02, 38.53], [-2.65, 3.02, 37.48], [-0.84, 1.13, 36.44], [-0.84, 3.02, 36.44], [-2.65, 3.02, 35.39], [-0.84, 3.02, 34.34], [-2.53, 1.13, 33.42], [-2.64, 3.03, 33.3], [-4.44, 3.16, 32.27], [-2.52, 3.36, 31.3], [-0.82, 1.02, 30.53], [-0.8, 2.93, 30.24], [-2.06, 4.48, 28.09], [-0.83, 6.78, 53.15], [-2.65, 4.9, 52.16], [-2.65, -0.75, 52.1], [-4.47, -0.75, 51.06], [-2.66, -0.75, 50.04], [-0.84, 4.9, 48.99], [-0.84, 6.78, 48.99], [-2.65, -0.75, 47.96], [-0.84, 6.78, 46.92], [-2.65, 4.9, 45.87], [-2.65, -0.75, 45.87], [-4.46, -0.75, 44.82], [-2.65, -0.75, 43.77], [-0.84, 4.9, 42.72], [-0.84, 6.78, 42.72], [-2.65, -0.75, 41.68], [-0.84, 6.78, 40.63], [-2.65, 4.9, 39.58], [-2.65, -0.75, 39.58], [-4.46, -0.75, 38.53], [-2.65, -0.75, 37.48], [-0.84, 4.9, 36.44], [-0.84, 6.78, 36.44], [-2.65, -0.75, 35.39], [-0.84, 6.78, 34.34], [-2.6, 4.89, 33.48], [-2.68, -0.78, 33.33], [-4.51, -0.99, 32.36], [-2.7, 6.46, 31.31], [-0.56, 4.88, 29.88], [-1.16, 6.72, 30.22], [-2.45, 2.31, 29.49], [-4.46, 3.01, 53.15], [-6.27, 1.13, 52.16], [-6.28, 3.01, 52.1], [-8.09, 3.01, 51.06], [-6.28, 3.02, 50.04], [-4.46, 1.13, 48.99], [-4.46, 3.01, 48.99], [-6.27, 3.02, 47.96], [-4.46, 3.02, 46.92], [-6.27, 1.13, 45.87], [-6.27, 3.02, 45.87], [-8.09, 3.02, 44.82], [-6.27, 3.02, 43.77], [-4.46, 1.13, 42.72], [-4.46, 3.02, 42.72], [-6.27, 3.02, 41.68], [-4.46, 3.02, 40.63], [-6.27, 1.13, 39.58], [-6.27, 3.02, 39.58], [-8.09, 3.02, 38.53], [-6.27, 3.02, 37.48], [-4.46, 1.13, 36.44], [-4.46, 3.02, 36.44], [-6.27, 3.02, 35.39], [-4.46, 3.02, 34.34], [-6.29, 1.12, 33.29], [-6.26, 3.02, 33.31], [-8.21, 3.12, 32.22], [-6.3, 3.06, 31.28], [-3.83, 1.06, 31.26], [-4.34, 2.79, 30.25], [-6.49, 3.33, 29.07], [-4.46, -0.76, 53.15], [-6.27, 4.9, 52.16], [-6.28, -0.75, 52.1], [-8.09, -0.75, 51.06], [-6.28, -0.75, 50.04], [-4.46, 4.9, 48.99], [-4.46, -0.75, 48.99], [-6.27, -0.75, 47.96], [-4.46, -0.75, 46.92], [-6.27, 4.9, 45.87], [-6.27, -0.75, 45.87], [-8.09, -0.75, 44.82], [-6.27, -0.75, 43.77], [-4.46, 4.9, 42.72], [-4.46, -0.75, 42.72], [-6.27, -0.75, 41.68], [-4.46, -0.75, 40.63], [-6.27, 4.9, 39.58], [-6.27, -0.75, 39.58], [-8.09, -0.75, 38.53], [-6.27, -0.75, 37.48], [-4.46, 4.9, 36.44], [-4.46, -0.75, 36.44], [-6.27, -0.75, 35.39], [-4.46, -0.75, 34.34], [-6.33, 4.88, 33.4], [-6.27, -0.79, 33.36], [-8.11, -0.88, 32.25], [-6.25, -0.83, 31.31], [-4.37, 4.77, 29.92], [-4.51, -0.66, 30.37], [-5.33, 1.14, 29.78], [-8.08, 3.01, 53.15], [-9.9, 1.13, 52.16], [-9.9, 3.01, 52.1], [-0.84, 6.78, 51.06], [-9.91, 3.02, 50.04], [-8.09, 1.13, 48.99], [-8.09, 3.01, 48.99], [-9.9, 3.02, 47.96], [-8.09, 3.02, 46.92], [-9.9, 1.13, 45.87], [-9.9, 3.02, 45.87], [-0.84, 6.78, 44.82], [-9.9, 3.02, 43.77], [-8.09, 1.13, 42.72], [-8.09, 3.02, 42.72], [-9.9, 3.02, 41.68], [-8.09, 3.02, 40.63], [-9.9, 1.13, 39.58], [-9.9, 3.02, 39.58], [-0.84, 6.78, 38.53], [-9.9, 3.02, 37.48], [-8.09, 1.13, 36.44], [-8.09, 3.02, 36.44], [-9.9, 3.02, 35.39], [-8.09, 3.02, 34.34], [-9.84, 1.12, 33.26], [-9.94, 3.0, 33.29], [-0.83, 6.63, 32.25], [-9.94, 2.95, 30.85], [-7.88, 1.12, 30.35], [-8.06, 3.0, 30.24], [-0.48, 7.08, 28.43], [-8.08, -0.76, 53.15], [-9.9, -2.64, 52.16], [-9.9, -0.75, 52.1], [-0.84, 3.01, 51.06], [-9.91, -0.75, 50.04], [-8.09, -2.64, 48.99], [-8.09, -0.75, 48.99], [-9.9, -0.75, 47.96], [-8.09, -0.75, 46.92], [-9.9, -2.63, 45.87], [-9.9, -0.75, 45.87], [-0.84, 3.02, 44.82], [-9.9, -0.75, 43.77], [-8.09, -2.63, 42.72], [-8.09, -0.75, 42.72], [-9.9, -0.75, 41.68], [-8.09, -0.75, 40.63], [-9.9, -2.63, 39.58], [-9.9, -0.75, 39.58], [-0.84, 3.02, 38.53], [-9.9, -0.75, 37.48], [-8.09, -2.63, 36.44], [-8.09, -0.75, 36.44], [-9.9, -0.75, 35.39], [-8.09, -0.75, 34.34], [-9.93, -2.65, 33.28], [-9.86, -0.77, 33.33], [-0.63, 3.03, 32.23], [-9.76, -0.74, 30.81], [-8.29, -2.61, 29.82], [-7.82, -0.76, 30.23], [-8.51, -0.28, 28.43]], "relaxed_positions_A": [[-6.53, 1.26, 7.33], [-8.7, 2.51, 7.88], [-8.7, 0.0, 10.06], [-6.52, 1.26, 12.15], [-8.7, 2.51, 12.9], [-6.52, 1.26, 14.76], [-8.7, 2.51, 15.52], [-8.7, 0.0, 17.62], [-6.52, 1.26, 19.72], [-8.7, 2.51, 20.48], [-6.52, 1.26, 22.34], [-8.7, 2.51, 23.1], [-8.66, -0.02, 25.18], [-6.49, 1.3, 27.44], [-8.69, 2.62, 28.25], [-2.18, 1.26, 7.33], [-4.35, 2.51, 7.88], [-4.35, 0.0, 10.06], [-2.17, 1.26, 12.15], [-4.35, 2.51, 12.9], [-2.17, 1.26, 14.76], [-4.35, 2.51, 15.52], [-4.35, 0.0, 17.62], [-2.17, 1.26, 19.72], [-4.35, 2.51, 20.48], [-2.17, 1.26, 22.34], [-4.35, 2.51, 23.1], [-4.37, -0.01, 25.25], [-2.24, 1.35, 27.28], [-4.34, 2.62, 28.01], [-4.36, 5.02, 7.33], [-6.53, -1.26, 7.88], [-6.52, 3.77, 10.06], [-4.35, 5.02, 12.15], [-6.52, -1.26, 12.9], [-4.35, 5.02, 14.76], [-6.52, -1.26, 15.52], [-6.52, 3.77, 17.62], [-4.35, 5.02, 19.72], [-6.52, -1.26, 20.48], [-4.35, 5.02, 22.34], [-6.52, -1.26, 23.1], [-6.58, 3.83, 25.29], [-4.35, 5.09, 27.4], [-6.1, -1.0, 28.84], [-8.71, -2.51, 7.33], [-0.0, 2.51, 7.88], [-10.87, -3.76, 10.06], [-8.7, -2.51, 12.15], [0.0, 2.51, 12.9], [-8.7, -2.51, 14.76], [0.0, 2.51, 15.52], [0.0, 0.0, 17.62], [-8.7, -2.51, 19.72], [0.0, 2.51, 20.48], [-8.7, -2.51, 22.34], [0.0, 2.51, 23.1], [-0.03, 7.5, 25.18], [-8.9, -2.53, 27.31], [-0.12, 2.54, 28.26], [-0.01, 5.02, 7.33], [-2.18, 6.28, 7.88], [-2.17, 3.77, 10.06], [0.0, 5.02, 12.15], [-2.17, 6.28, 12.9], [0.0, 5.02, 14.76], [-2.17, 6.28, 15.52], [-2.17, 3.77, 17.62], [0.0, 5.02, 19.72], [-2.17, 6.28, 20.48], [0.0, 5.02, 22.34], [-2.17, 6.28, 23.1], [-2.15, 3.77, 25.07], [-10.67, 1.18, 27.33], [-3.0, -0.54, 28.96], [-0.83, 2.99, 53.2], [-2.64, 1.11, 52.21], [-2.64, 3.0, 52.14], [-4.46, 3.0, 51.11], [-2.65, 3.0, 50.08], [-0.83, 1.12, 49.04], [-0.83, 3.0, 49.04], [-2.64, 3.0, 48.01], [-0.83, 3.0, 46.96], [-2.64, 1.12, 45.92], [-2.64, 3.0, 45.92], [-4.45, 3.0, 44.87], [-2.64, 3.0, 43.82], [-0.83, 1.12, 42.77], [-0.83, 3.0, 42.77], [-2.64, 3.0, 41.73], [-0.83, 3.0, 40.68], [-2.64, 1.12, 39.63], [-2.64, 3.0, 39.63], [-4.45, 3.0, 38.58], [-2.64, 3.0, 37.53], [-0.83, 1.12, 36.49], [-0.83, 3.0, 36.49], [-2.64, 3.0, 35.44], [-0.83, 3.0, 34.39], [-2.53, 1.12, 33.44], [-2.63, 3.01, 33.34], [-4.44, 3.13, 32.31], [-2.51, 3.35, 31.32], [-0.79, 1.04, 30.53], [-0.8, 2.94, 30.25], [-2.06, 4.48, 28.08], [-0.83, 6.76, 53.2], [-2.64, 4.88, 52.21], [-2.64, -0.77, 52.14], [-4.46, -0.77, 51.11], [-2.65, -0.77, 50.08], [-0.83, 4.88, 49.04], [-0.83, 6.76, 49.04], [-2.64, -0.77, 48.01], [-0.83, 6.77, 46.96], [-2.64, 4.88, 45.92], [-2.64, -0.77, 45.92], [-4.45, -0.77, 44.87], [-2.64, -0.77, 43.82], [-0.83, 4.88, 42.77], [-0.83, 6.77, 42.77], [-2.64, -0.77, 41.73], [-0.83, 6.77, 40.68], [-2.64, 4.88, 39.63], [-2.64, -0.77, 39.63], [-4.45, -0.77, 38.58], [-2.64, -0.77, 37.53], [-0.83, 4.88, 36.49], [-0.83, 6.77, 36.49], [-2.64, -0.77, 35.44], [-0.83, 6.77, 34.39], [-2.6, 4.88, 33.5], [-2.67, -0.78, 33.36], [-4.51, -0.97, 32.38], [-2.68, 6.48, 31.34], [-0.58, 4.88, 29.89], [-1.14, 6.74, 30.24], [-2.46, 2.32, 29.5], [-4.45, 2.99, 53.2], [-6.26, 1.11, 52.21], [-6.27, 3.0, 52.14], [-8.08, 3.0, 51.11], [-6.27, 3.0, 50.08], [-4.45, 1.12, 49.04], [-4.45, 3.0, 49.04], [-6.26, 3.0, 48.01], [-4.45, 3.0, 46.96], [-6.26, 1.12, 45.92], [-6.26, 3.0, 45.92], [-8.08, 3.0, 44.87], [-6.26, 3.0, 43.82], [-4.45, 1.12, 42.77], [-4.45, 3.0, 42.77], [-6.26, 3.0, 41.73], [-4.45, 3.0, 40.68], [-6.26, 1.12, 39.63], [-6.26, 3.0, 39.63], [-8.08, 3.0, 38.58], [-6.26, 3.0, 37.53], [-4.45, 1.12, 36.49], [-4.45, 3.0, 36.49], [-6.26, 3.0, 35.44], [-4.45, 3.0, 34.39], [-6.29, 1.1, 33.31], [-6.26, 3.01, 33.35], [-8.23, 3.1, 32.24], [-6.3, 3.06, 31.29], [-3.82, 1.06, 31.23], [-4.36, 2.78, 30.27], [-6.48, 3.33, 29.08], [-4.45, -0.77, 53.2], [-6.26, 4.88, 52.21], [-6.27, -0.77, 52.14], [-8.08, -0.77, 51.11], [-6.27, -0.77, 50.08], [-4.45, 4.88, 49.04], [-4.45, -0.77, 49.04], [-6.26, -0.77, 48.01], [-4.45, -0.77, 46.96], [-6.26, 4.88, 45.92], [-6.26, -0.77, 45.92], [-8.08, -0.77, 44.87], [-6.26, -0.77, 43.82], [-4.45, 4.88, 42.77], [-4.45, -0.77, 42.77], [-6.26, -0.77, 41.73], [-4.45, -0.77, 40.68], [-6.26, 4.88, 39.63], [-6.26, -0.77, 39.63], [-8.08, -0.77, 38.58], [-6.26, -0.77, 37.53], [-4.45, 4.88, 36.49], [-4.45, -0.77, 36.49], [-6.26, -0.77, 35.44], [-4.45, -0.77, 34.39], [-6.33, 4.87, 33.41], [-6.26, -0.8, 33.4], [-8.12, -0.88, 32.27], [-6.25, -0.83, 31.32], [-4.35, 4.77, 29.93], [-4.51, -0.65, 30.39], [-5.36, 1.14, 29.8], [-8.08, 2.99, 53.2], [-9.89, 1.11, 52.21], [-9.89, 3.0, 52.14], [-0.83, 6.76, 51.11], [-9.9, 3.0, 50.08], [-8.08, 1.12, 49.04], [-8.08, 3.0, 49.04], [-9.89, 3.0, 48.01], [-8.08, 3.0, 46.96], [-9.89, 1.12, 45.92], [-9.89, 3.0, 45.92], [-0.83, 6.77, 44.87], [-9.89, 3.0, 43.82], [-8.08, 1.12, 42.77], [-8.08, 3.0, 42.77], [-9.89, 3.0, 41.73], [-8.08, 3.0, 40.68], [-9.89, 1.12, 39.63], [-9.89, 3.0, 39.63], [-0.83, 6.77, 38.58], [-9.89, 3.0, 37.53], [-8.08, 1.12, 36.49], [-8.08, 3.0, 36.49], [-9.89, 3.0, 35.44], [-8.08, 3.0, 34.39], [-9.83, 1.11, 33.29], [-9.94, 3.0, 33.34], [-0.81, 6.66, 32.28], [-9.95, 2.94, 30.82], [-7.88, 1.12, 30.33], [-8.06, 3.0, 30.25], [-0.47, 7.1, 28.42], [-8.08, -0.77, 53.2], [-9.89, -2.65, 52.21], [-9.89, -0.77, 52.14], [-0.83, 3.0, 51.11], [-9.9, -0.77, 50.08], [-8.08, -2.65, 49.04], [-8.08, -0.77, 49.04], [-9.89, -0.77, 48.01], [-8.08, -0.77, 46.96], [-9.89, -2.65, 45.92], [-9.89, -0.77, 45.92], [-0.83, 3.0, 44.87], [-9.89, -0.77, 43.82], [-8.08, -2.65, 42.77], [-8.08, -0.77, 42.77], [-9.89, -0.77, 41.73], [-8.08, -0.77, 40.68], [-9.89, -2.65, 39.63], [-9.89, -0.77, 39.63], [-0.83, 3.0, 38.58], [-9.89, -0.77, 37.53], [-8.08, -2.65, 36.49], [-8.08, -0.77, 36.49], [-9.89, -0.77, 35.44], [-8.08, -0.77, 34.39], [-9.91, -2.66, 33.32], [-9.86, -0.77, 33.38], [-0.62, 3.02, 32.25], [-9.75, -0.72, 30.78], [-8.29, -2.61, 29.82], [-7.82, -0.76, 30.23], [-8.49, -0.3, 28.41]], "largest_force_eV_per_A": 0.06}, "notes_on_the_results": {"warnings": ["The joined cell has rearranged, moving an atom of Mg in BaMg₂P₂ by 1.4 Å and an atom of Li in Li₃N by 3.1 Å, and another search could end elsewhere."]}, "run_times": ["structure search with the learned potential PET-MAD and D3 (267 atoms): 1,598 s on 16 vCPUs (AMD EPYC).", "r²SCAN+rVV10 potentials and edges of a bulk crystal in our DFT code, 2 runs (4 to 5 atoms): 4 s each on 16 vCPUs (AMD EPYC).", "HSE06 band edges of a bulk crystal in our DFT code, 2 runs (4 to 5 atoms): 6 to 8 s each on 16 vCPUs (AMD EPYC).", "r²SCAN+rVV10 relaxation of a slab in our DFT code, 3 runs (75 to 267 atoms): 43 to 370 s each on 16 vCPUs (AMD EPYC, Intel Xeon).", "r²SCAN+rVV10 single point of a slab in our DFT code, 3 runs (75 to 267 atoms): 45 to 252 s each on 16 vCPUs (AMD EPYC)."]}